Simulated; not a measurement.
{"formula": "Mg3Zn2Al", "space_group": "Fd-3m", "property": "plasma frequency and Fermi velocity", "method": {"name": "r²SCAN", "program": "The DFT code and BoltzTraP2 26.3.1", "known_error": "In our tests on 28 metals, its plasma frequencies missed the measured ones by 13% in the median and were mostly too high, most of all in the magnets Fe and FeSn, at 1.7 and 2.6 times the measured."}, "notes": ["BoltzTraP2 interpolated the bands from 897 irreducible k-points. The sums over the Fermi surface are at 300 K, without spin–orbit coupling. The plasma frequency is Drude's, unscreened. All electrons are taken to have one mean free path λ, which isn't calculated. Correlations that make electrons heavier are left out."], "values": {"plasma_frequency_eV": 4.76, "rms_fermi_velocity_1e5_m_per_s": 6.83, "resistivity_times_mean_free_path_1e-16_ohm_m2": 15.9}, "structure": {"origin_choice": 2, "cell": {"a": 12.042}, "sites": [["Mg", "48f", 0.432, 0.125, 0.125], ["Zn", "32e", 0.2098, 0.2098, 0.2098], ["Al", "16c", 0, 0, 0]], "relaxed_in": "r²SCAN", "starting_structure": "a guess, made by putting other elements into another crystal's structure, and relaxing or resizing it with learned potentials"}, "ground_state": {"method": "r²SCAN", "program": "dft", "energy_above_hull_meV_per_atom": 0, "magnetic_order": "none"}, "notes_on_the_results": {"notes": ["On their own k-mesh, these sums have 0.34 states per eV and atom at the Fermi level."]}, "run_times": {"this_property": ["r²SCAN single point with band energies, 11 runs (24 atoms, 5×5×5 k-mesh): from 8 s (bands at 16 k-points) to 76 s (bands at 897 k-points) on 16 vCPUs (AMD EPYC), summing to 5.3 min.", "BoltzTraP2, band interpolation and Boltzmann transport, 6 runs (24 atoms, 8 bands): from 4 s (16 irreducible k-points) to 16 s (897 irreducible k-points) on 4 vCPUs (Intel Xeon), summing to 49 s.", "Together these used 88 vCPU-minutes."]}}